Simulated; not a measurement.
{"material": "P-4m2 InGaSb₂(100) [zincblende (110)] on I-42d CuAlSe₂(110)", "family": "junctions of semiconductors and insulators", "design": {"substrate": "CuAlSe2", "film": "InGaSb2", "fit": 1}, "method": "One abrupt interface between two stoichiometric slabs in vacuum, at 0 K, with the film strained to the substrate. Indices are on the axes of each space group's standard setting. Each crystal was relaxed beforehand in r²SCAN+rVV10 in VASP. The learned potential PET-MAD ranked its faces and endings, and with D3 chose the arrangement, and but for magnetic metals and some other magnets set the film's thinning and inner displacements and each slab's far face, which DFT holds as they are. r²SCAN+rVV10 in our DFT code (PAW, 480 eV, dipole correction) relaxed up to 6 Å on each side of the interface, and the same atoms of each slab alone, for up to three pairs of endings. The values are those of the pair with the highest work of separation less the cost of its two cuts, which is the potential's less what the bare slabs gain in DFT. Band edges are those of the unstrained bulk crystals in HSE06, plus any spin–orbit shift from r²SCAN in VASP, lined up by the atoms' potentials in each slab's middle, and followed to the interface along any field there.", "check_against_measurements": {"summary": "The valence offsets were compared with published measurements on 103 pairs, whatever face was measured, and the conduction offsets on 40, many of them derived from measured gaps. They were 0.91 and 0.93 eV off (root mean square). Half of the valence offsets were within 0.38 eV, but 19 missed by over 1 eV, and the worst by 3.9 eV. Sorted afterwards, those with a face that is said to be made neutral by a partly filled plane, or with a warning of a field, did no better than predicting no change, and those with a gap of over 6 eV were about 1.2 eV off. The work and the dipole are unchecked. About a fifth of the library was added after this comparison: most of its magnets, ordered alloys and semimetals, every crystal of over 24 atoms, and those with Pr, Nd or a noble gas.", "properties": {"valence offset": {"bar": "missed, with a mean error in a change of 0.92 eV, against a bar of 0.35 and 1.76 for predicting no change", "least_change_taken_as_resolved": "0.95 eV"}, "conduction offset": {"bar": "missed, with a mean error in a change of 0.70 eV, against a bar of 0.35 and 1.42 for predicting no change", "least_change_taken_as_resolved": "0.95 eV"}}}, "known_limit": "Our DFT code often warns that a k-mesh, which is shifted off Γ, lacks the crystal's symmetry. For 107 bulk crystals with that warning, the HSE06 gaps were within 0.1 eV of VASP's. Its effect on the slabs is untested.", "warnings": ["Under this face, InGaSb₂'s ordered cell has planes with unlike shares of In and Ga, where a random alloy's are alike. So its bare levels and the values belong to this ordering and ending, and needn't be the alloy's.", "InGaSb₂ is a small ordered cell, which stands for a crystal whose mixed atoms are usually disordered. Its gap and band edges may differ from a random one's by a few tenths of an eV.", "Nothing tests how far the two crystals would react in time, or whether this interface could be grown. Other faces, endings or oxygen contents can give very different values."], "caution": "Some of these results are doubtful; see the notes after them.", "substrate": {"formula": "CuAlSe2", "space_group": "I-42d", "lattice_lengths_A": [5.575, 5.575, 11.013], "face": "(110)", "cells_in_the_ending": 1, "outer_planes_before_relaxing": "CuAlSe₂, CuAlSe₂ at 2.0 Å", "on_the_relaxed_bare_face": "each element's outermost atom lies at a depth of 0.0 Å for Se, 1.0 Å for Cu and 1.1 Å for Al", "hse06_gap_eV": 2.31, "r2scan_rvv10_gap_without_spin_orbit_coupling_eV": 1.52, "spin_orbit_coupling_included": true, "bare_ionisation_energy_eV": 5.99, "bare_electron_affinity_eV": 3.68}, "film": {"formula": "InGaSb2", "space_group": "P-4m2", "lattice_lengths_A": [4.445, 4.445, 6.388], "face": "(100)", "cells_in_the_ending": 1, "outer_planes_before_relaxing": "InSb, GaSb at 2.2 Å", "on_the_relaxed_bare_face": "each element's outermost atom lies at a depth of 0.0 Å for Sb, 0.7 Å for In and 2.4 Å for Ga", "note": "The lattice lengths are the unstrained crystal's, and the bare levels the strained film's.", "hse06_gap_eV": 0.11, "r2scan_rvv10_gap_without_spin_orbit_coupling_eV": 0.06, "spin_orbit_coupling_included": true, "bare_ionisation_energy_eV": 4.47, "bare_electron_affinity_eV": 4.35}, "fit": "3 cells of InGaSb₂(100) on 2 of CuAlSe₂(110), with [011] along [1-10], in 86.8 Å² and 156 atoms; the film is strained by +1.8% and +0.1% in the plane and −0.4% along its normal", "values": {"valence_offset_eV": 1.13, "conduction_offset_eV": -1.07, "work_of_separation_J_per_m2": 0.46, "shortest_distance_across_A": 2.55, "interface_dipole_eV": -0.4, "alignment": "straddling (type I), with the lower conduction edge in InGaSb₂ and the higher valence edge in InGaSb₂"}, "standard_errors": {"valence_offset_eV": 0.04, "conduction_offset_eV": 0.04, "interface_dipole_eV": 0.03, "shortest_distance_across_A": 0.08}, "definitions": {"valence_offset_eV": "The film's valence edge less the substrate's.", "conduction_offset_eV": "The film's conduction edge less the substrate's.", "work_of_separation_J_per_m2": "The energy to part the interface into two relaxed slabs, with the film still strained.", "shortest_distance_across_A": "The shortest distance between an atom of the substrate and one of the film.", "interface_dipole_eV": "How far joining raises the film's levels against the substrate's, from where a common vacuum level puts them.", "standard_errors": "Rough allowances for tied endings, a field in a slab, charge in r²SCAN's bands or a semimetal's gap on the k-mesh. They aren't statistical, and leave out the method's own error."}, "search": ["the learned potential PET-MAD, with D3's dispersion, relaxed 64 placings of 2 pairs of endings, and has a work of separation of 0.46 J/m² for this one", "CuAlSe₂ ends, before relaxing and in one cell of its face, in CuAlSe₂, CuAlSe₂ at 2.0 Å", "InGaSb₂ ends, before relaxing and in one cell of its face, in InSb, GaSb at 2.2 Å", "InGaSb₂'s indices are on its ordered cell's axes, and its (100) is the (110) face of its parent zincblende"], "other_endings": ["in the same DFT with InGaSb₂ ending in GaSb, InSb at 2.2 Å, which ranks 0.01 J/m² behind: valence offset +1.04 eV, conduction offset −1.15 eV, dipole −0.34 eV and work of separation 0.45 J/m², with a bare ionisation energy of 4.61 eV for InGaSb₂ and Ga–Cu nearest across (its joined cell's furthest atom, of Cu, moved 0.66 Å)", "another pair of endings ties with the first, in this ranking or in the potential's alone, so its values could have come first"], "bonding": "shortest distance across 2.55 Å (In–Cu, the film's atom first); contacts within 1.17 times their covalent radii and 0.7 Å of both atoms' shortest: In–Cu 2.3 per nm² at 2.55–2.83 Å, In–Se 2.3 per nm² at 2.67–2.98 Å, Sb–Al 2.3 per nm² at 2.68–2.70 Å, Sb–Se 1.2 per nm² at 2.82 Å", "structure": {"cell_A": [[4.59, 6.411, 0.0], [-8.954, 6.411, 0.0], [0.0, 0.0, 57.6]], "symbols": "Se Cu Al Se Se Cu Al Se Se Cu Al Se Se Cu Al Se Se Cu Al Se Se Cu Al Se Se Cu Al Se Se Cu Al Se Se Cu Al Se Se Cu Al Se Se Cu Al Se Se Cu Al Se Se Cu Al Se Se Cu Al Se Se Cu Al Se Se Cu Al Se Se Cu Al Se Se Cu Al Se Se Cu Al Se Se Cu Al Se Se Cu Al Se Se Cu Al Se Se Cu Al Se Se Cu Al Se Ga Sb In Sb Ga Sb In Sb Ga Sb In Sb Ga Sb In Sb Ga Sb In Sb Ga Sb In Sb Ga Sb In Sb Ga Sb In Sb Ga Sb In Sb Ga Sb In Sb Ga Sb In Sb Ga Sb In Sb Ga Sb In Sb Ga Sb In Sb Ga Sb In Sb", "substrate_atoms": 96, "positions_from_the_learned_potential_A": [[-5.52, 8.85, 6.55], [-3.67, 9.81, 7.56], [-5.88, 6.84, 7.59], [-1.09, 5.7, 6.95], [2.34, 5.48, 8.88], [-6.41, 9.32, 8.69], [-2.23, 6.4, 8.9], [0.11, 2.39, 8.96], [-1.07, 5.61, 10.88], [-5.56, 6.39, 10.81], [-3.24, 9.63, 10.86], [-5.5, 8.81, 10.89], [0.03, 2.41, 12.84], [-2.18, 6.41, 12.84], [2.3, 3.21, 12.84], [2.32, 5.6, 12.85], [-5.54, 8.81, 14.81], [-3.27, 9.62, 14.81], [-5.57, 6.41, 14.81], [-1.06, 5.62, 14.82], [2.33, 5.62, 16.78], [2.3, 3.21, 16.79], [-2.18, 6.41, 16.79], [0.02, 2.4, 16.79], [-1.07, 5.6, 18.75], [-5.57, 6.41, 18.76], [-3.27, 9.62, 18.76], [-5.54, 8.82, 18.76], [0.03, 2.41, 20.72], [-2.18, 6.41, 20.73], [2.3, 3.21, 20.73], [2.32, 5.6, 20.74], [-5.54, 8.81, 22.69], [-3.27, 9.62, 22.7], [-5.57, 6.41, 22.7], [-1.06, 5.62, 22.71], [2.33, 5.61, 24.67], [2.22, 3.2, 24.63], [-2.17, 6.4, 24.66], [-0.06, 2.44, 24.74], [-1.04, 5.61, 26.66], [-5.29, 6.4, 26.77], [-3.4, 9.68, 26.38], [-5.61, 8.8, 26.61], [0.15, 2.39, 28.63], [-4.31, 12.76, 28.37], [-6.39, 9.54, 28.8], [2.44, 5.52, 28.67], [-3.34, 2.43, 6.55], [-1.49, 3.4, 7.56], [0.89, 6.84, 7.59], [-7.86, 5.7, 6.95], [-4.43, 5.48, 8.88], [0.36, 9.32, 8.69], [4.54, 6.4, 8.9], [-2.07, 8.8, 8.96], [-3.26, 12.02, 10.88], [1.21, 6.39, 10.81], [-1.06, 3.22, 10.86], [-3.32, 2.4, 10.89], [-2.15, 8.82, 12.84], [-0.0, 0.0, 12.84], [0.11, 9.62, 12.84], [-4.45, 5.6, 12.85], [1.23, 8.81, 14.81], [-1.09, 3.21, 14.81], [1.2, 6.41, 14.81], [-7.83, 5.62, 14.82], [-4.44, 5.62, 16.78], [-4.48, 3.21, 16.79], [-0.0, 0.0, 16.79], [-2.16, 8.81, 16.79], [-3.25, 12.01, 18.75], [1.2, 6.41, 18.76], [-1.09, 3.21, 18.76], [-3.35, 2.41, 18.76], [-2.15, 8.82, 20.72], [-0.0, 0.0, 20.73], [-4.48, 3.21, 20.73], [-4.45, 5.6, 20.74], [1.23, 8.81, 22.69], [-1.09, 3.21, 22.7], [1.2, 6.41, 22.7], [-7.83, 5.62, 22.71], [-4.41, 5.58, 24.66], [-4.41, 3.16, 24.74], [-0.01, 0.05, 24.64], [-2.1, 8.79, 24.59], [-7.7, 5.63, 26.46], [1.3, 6.33, 26.73], [-1.16, 3.22, 26.74], [1.21, 8.74, 26.78], [-2.44, 8.96, 28.37], [-2.72, 6.6, 28.02], [-0.13, 9.49, 28.66], [-4.57, 5.44, 28.84], [-5.05, 10.29, 50.21], [-2.79, 11.47, 51.05], [-7.34, 6.58, 48.64], [-5.07, 8.29, 48.49], [-5.06, 9.86, 46.33], [-2.79, 11.34, 46.33], [-7.35, 6.66, 44.12], [-5.08, 8.35, 44.11], [-5.06, 9.86, 41.9], [-2.79, 11.34, 41.9], [-7.35, 6.66, 39.69], [-5.08, 8.35, 39.69], [-5.06, 9.86, 37.47], [-2.79, 11.34, 37.48], [-7.35, 6.59, 35.18], [-5.1, 8.3, 35.31], [-5.09, 9.8, 33.13], [-2.79, 11.21, 32.98], [-7.32, 6.02, 30.38], [-5.48, 8.29, 31.0], [-0.61, 3.88, 50.21], [1.65, 5.06, 51.05], [1.69, 6.58, 48.64], [-0.63, 1.88, 48.49], [-0.62, 3.45, 46.33], [1.65, 4.92, 46.33], [1.68, 6.66, 44.12], [-0.64, 1.94, 44.11], [-0.62, 3.45, 41.9], [1.65, 4.92, 41.9], [1.68, 6.66, 39.69], [-0.64, 1.94, 39.69], [-0.62, 3.45, 37.47], [1.65, 4.92, 37.48], [1.7, 6.71, 35.32], [-0.62, 1.96, 35.23], [-0.69, 3.65, 33.12], [1.67, 4.91, 33.17], [1.96, 6.66, 31.05], [-0.3, 1.78, 31.32], [-5.13, 3.88, 50.21], [-2.87, 5.06, 51.05], [-2.82, 6.58, 48.64], [-0.56, 8.29, 48.49], [-0.55, 9.86, 46.33], [-2.87, 4.92, 46.33], [-2.83, 6.66, 44.12], [-0.56, 8.35, 44.11], [-0.55, 9.86, 41.9], [-2.87, 4.92, 41.9], [-2.83, 6.66, 39.69], [-0.56, 8.35, 39.69], [-0.55, 9.86, 37.47], [-2.87, 4.92, 37.48], [-2.84, 6.65, 35.25], [-0.56, 8.34, 35.31], [-0.51, 9.81, 33.11], [-2.95, 5.03, 32.95], [-2.98, 7.0, 30.83], [-0.33, 8.2, 30.98]], "relaxed_positions_A": [[-5.52, 8.85, 6.55], [-3.67, 9.81, 7.56], [-5.88, 6.84, 7.59], [-1.09, 5.7, 6.95], [2.34, 5.48, 8.88], [-6.41, 9.32, 8.69], [-2.23, 6.4, 8.9], [0.11, 2.39, 8.96], [-1.07, 5.61, 10.88], [-5.56, 6.39, 10.81], [-3.24, 9.63, 10.86], [-5.5, 8.81, 10.89], [0.03, 2.41, 12.84], [-2.18, 6.41, 12.84], [2.3, 3.21, 12.84], [2.32, 5.6, 12.85], [-5.54, 8.81, 14.81], [-3.27, 9.62, 14.81], [-5.57, 6.41, 14.81], [-1.06, 5.62, 14.82], [2.33, 5.62, 16.78], [2.3, 3.21, 16.79], [-2.18, 6.41, 16.79], [0.02, 2.4, 16.79], [-1.07, 5.6, 18.75], [-5.57, 6.41, 18.76], [-3.27, 9.62, 18.76], [-5.54, 8.82, 18.76], [0.03, 2.41, 20.72], [-2.18, 6.41, 20.73], [2.3, 3.21, 20.73], [2.32, 5.6, 20.74], [-5.54, 8.81, 22.69], [-3.27, 9.62, 22.7], [-5.57, 6.41, 22.7], [-1.06, 5.62, 22.71], [2.33, 5.61, 24.67], [2.23, 3.2, 24.64], [-2.17, 6.4, 24.67], [-0.05, 2.45, 24.75], [-1.05, 5.62, 26.67], [-5.32, 6.4, 26.78], [-3.41, 9.69, 26.4], [-5.62, 8.8, 26.63], [0.14, 2.43, 28.7], [-4.28, 12.79, 28.43], [-6.39, 9.58, 28.82], [2.44, 5.56, 28.66], [-3.34, 2.43, 6.55], [-1.49, 3.4, 7.56], [0.89, 6.84, 7.59], [-7.86, 5.7, 6.95], [-4.43, 5.48, 8.88], [0.36, 9.32, 8.69], [4.54, 6.4, 8.9], [-2.07, 8.8, 8.96], [-3.26, 12.02, 10.88], [1.21, 6.39, 10.81], [-1.06, 3.22, 10.86], [-3.32, 2.4, 10.89], [-2.15, 8.82, 12.84], [0.0, 0.0, 12.84], [0.11, 9.62, 12.84], [-4.45, 5.6, 12.85], [1.23, 8.81, 14.81], [-1.09, 3.21, 14.81], [1.2, 6.41, 14.81], [-7.83, 5.62, 14.82], [-4.44, 5.62, 16.78], [-4.48, 3.21, 16.79], [0.0, 0.0, 16.79], [-2.16, 8.81, 16.79], [-3.25, 12.01, 18.75], [1.2, 6.41, 18.76], [-1.09, 3.21, 18.76], [-3.35, 2.41, 18.76], [-2.15, 8.82, 20.72], [0.0, 0.0, 20.73], [-4.48, 3.21, 20.73], [-4.45, 5.6, 20.74], [1.23, 8.81, 22.69], [-1.09, 3.21, 22.7], [1.2, 6.41, 22.7], [-7.83, 5.62, 22.71], [-4.42, 5.6, 24.67], [-4.42, 3.18, 24.74], [-0.01, 0.06, 24.64], [-2.11, 8.8, 24.6], [-7.71, 5.65, 26.48], [1.27, 6.33, 26.71], [-1.15, 3.22, 26.77], [1.22, 8.74, 26.76], [-2.43, 8.98, 28.38], [-2.71, 6.64, 28.05], [-0.11, 9.49, 28.65], [-4.54, 5.44, 28.84], [-5.05, 10.28, 50.21], [-2.79, 11.47, 51.06], [-7.34, 6.58, 48.65], [-5.07, 8.29, 48.49], [-5.06, 9.85, 46.33], [-2.79, 11.33, 46.34], [-7.34, 6.65, 44.12], [-5.08, 8.35, 44.12], [-5.06, 9.85, 41.91], [-2.79, 11.33, 41.91], [-7.34, 6.65, 39.7], [-5.08, 8.35, 39.69], [-5.06, 9.85, 37.48], [-2.79, 11.33, 37.48], [-7.35, 6.59, 35.2], [-5.1, 8.3, 35.33], [-5.07, 9.79, 33.15], [-2.8, 11.25, 33.0], [-7.25, 5.96, 30.34], [-5.47, 8.29, 31.0], [-0.61, 3.87, 50.21], [1.65, 5.06, 51.06], [1.69, 6.58, 48.65], [-0.63, 1.88, 48.49], [-0.62, 3.44, 46.33], [1.65, 4.92, 46.34], [1.69, 6.65, 44.12], [-0.64, 1.93, 44.12], [-0.62, 3.44, 41.91], [1.65, 4.92, 41.91], [1.69, 6.65, 39.7], [-0.64, 1.93, 39.69], [-0.62, 3.44, 37.48], [1.65, 4.92, 37.48], [1.71, 6.69, 35.31], [-0.62, 1.96, 35.22], [-0.7, 3.62, 33.07], [1.67, 4.87, 33.19], [1.91, 6.61, 31.05], [-0.3, 1.66, 31.38], [-5.12, 3.87, 50.21], [-2.86, 5.06, 51.06], [-2.82, 6.58, 48.65], [-0.56, 8.29, 48.49], [-0.54, 9.85, 46.33], [-2.87, 4.92, 46.34], [-2.83, 6.65, 44.12], [-0.56, 8.35, 44.12], [-0.54, 9.85, 41.91], [-2.87, 4.92, 41.91], [-2.83, 6.65, 39.7], [-0.56, 8.35, 39.69], [-0.54, 9.85, 37.48], [-2.87, 4.92, 37.48], [-2.83, 6.65, 35.26], [-0.55, 8.33, 35.31], [-0.53, 9.85, 33.14], [-2.95, 5.04, 32.95], [-2.97, 7.0, 30.85], [-0.34, 8.23, 31.01]], "largest_force_eV_per_A": 0.044}, "notes_on_the_results": {"warnings": ["r²SCAN inverts InGaSb₂'s bands, at least with spin–orbit coupling, so its shifts are those of its p and s levels at Γ, which were told apart once beforehand. Its edges are less sure for that."]}, "run_times": ["structure search with the learned potential PET-MAD and D3 (156 atoms): 276 s on 16 vCPUs (Intel Xeon).", "r²SCAN+rVV10 potentials and edges of a bulk crystal in our DFT code, 2 runs (4 to 8 atoms): 4 to 7 s each on 16 vCPUs (AMD EPYC).", "HSE06 band edges of a bulk crystal in our DFT code, 2 runs (4 to 8 atoms): 6 to 10 s each on 16 vCPUs (AMD EPYC).", "r²SCAN+rVV10 relaxation of a slab in our DFT code, 5 runs (60 to 156 atoms): 64 to 947 s each on 16 vCPUs (AMD EPYC, Intel Xeon).", "r²SCAN+rVV10 single point of a slab in our DFT code, 5 runs (60 to 156 atoms): 55 to 485 s each on 16 vCPUs (AMD EPYC, Intel Xeon)."]}